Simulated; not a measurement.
{"property": "nucleation of a metal on a surface: a small cluster, flat against heaped", "metal": "Zn", "atoms": 4, "substrate": "Mo(110)", "series": ["Zn clusters on Mo(110), by the number of atoms", "Clusters of 4 atoms on Mo(110), by the metal", "Clusters of 4 Zn atoms, by the substrate"], "slab": "The slab was cut from the bulk crystal, and its lowest 48 atoms are held. Its cell has 96 atoms.", "method": "Plane-wave PAW DFT, with a dipole correction, a 3×3 k-mesh and 0.15 eV of Gaussian smearing, from which the energies are extrapolated to none. r²SCAN+rVV10 (cutoff 450 eV) chose the structures. RPBE (420 eV) and PBEsol (420 eV) relaxed those again wherever they give a value, with no wider search. Each of these has its own lattice constant. In the DFT code each final energy had a search for lower electronic states with collinear spins, which doesn't try every magnetic order. There is no spin–orbit, zero-point or thermal term, and no vibrations were calculated. The free atom is in each method's lowest state, which needn't be the real atom's.", "search": "The learned potentials PET-MAD-S v1.6.0 and PET-OMat-S v1.0.0 (with D3) relaxed 216 random, grown and altered starts, and any that split or came within 4.3 Å of its periodic image was dropped. r²SCAN+rVV10 at 450 eV on a 2×2 k-mesh shifted off Γ began to relax 15 of their low structures, and went on with 6, of which 3 had the full settings. A potential also chose some of the relaxations' steps, but every structure here ends on DFT's own forces (at most 0.06 eV/Å, or 0.08 in the other relaxed methods).", "definitions": "A cluster is heaped if an atom sits on top of others, or stands over 1.2 Å above one and clearly further from the slab, so an upright one counts. Any other is called flat, and can be tilted, puckered or even three-dimensional. Either may be a saddle. One under which a bond of the slab has parted counts apart, as reacted. Reactions, alloying and defects weren't searched for. But for their difference, the energies are of the lower of flat and heaped, and a positive binding is a gain.", "known_errors": "This method missed our own marks against measurements. In r²SCAN+rVV10, dimers' binding on metals had a median error of 47% (0.09 eV; always guessing the measured median gives 34%), too strong in 6 of 14, with the right sign in 10 of 11 changes over 0.1 eV. Lone atoms' binding, nearly all on metals, had a median error of 26% (0.53 eV; always guessing the measured median gives 15%), too strong in 21 of 26, with the right sign in 48 of 62 changes over 0.1 eV. Whether the flat cluster of six is the lower gave the observed wetting in 50 of 59 pairs, and wrongly said 'wets' in 9 and 'does not wet' in 0, while guessing that metals alone are wetted gets 50. No nitride, silica or passivated face was among these. A search of twice the effort from another seed, on 25 random pairs of this sort, ended over 0.1 eV lower for 8 of 129 structures and as much higher for 1 (by at most 1.2 eV, or 11% of that one's binding against free atoms). It found 6 forms that the first hadn't, and missed 3. With a denser mesh (and a metal one layer thicker) or a wider sheet, the binding per atom of 12 clusters of four against free atoms moved by at most 0.09 eV (2%). Heaped less flat moved by at most 0.11 eV (10% of its mean size), but for one case whose new search missed the lowest heap, by 2.0 eV.", "energies_eV": {"heaped less flat, for the whole cluster (positive if flat is lower)": {"r²SCAN+rVV10": 1.18, "RPBE": 0.83, "PBEsol": 1.1}, "binding per atom, against lone adatoms": {"r²SCAN+rVV10": 0.2, "RPBE": 0.1, "PBEsol": 0.19}, "binding of the last atom, against a lone adatom": {"r²SCAN+rVV10": 0.3, "RPBE": 0.16, "PBEsol": 0.28}, "energy per atom over the bulk metal": {"r²SCAN+rVV10": -0.43, "RPBE": -0.5, "PBEsol": -0.43}, "binding per atom, against free atoms": {"r²SCAN+rVV10": 2.11, "RPBE": 1.24, "PBEsol": 2.01}, "binding against two clusters, of 2 and 2 atoms": {"r²SCAN+rVV10": 0.37, "RPBE": 0.23, "PBEsol": 0.35}}, "agreement_on_the_sign": {"heaped less flat, for the whole cluster (positive if flat is lower)": "all 3 methods agree", "binding per atom, against lone adatoms": "all 3 methods agree"}, "structures_in_r²SCAN+rVV10": {"surface_cell_ang": [[10.89, -7.7], [7.26, 10.27]], "flat": {"shape": "planar", "raised_atoms": 0, "distances_between_neighbours_ang": [2.62, 2.63, 2.68, 3.11], "each_atom's_nearest_in_the_slab_ang": ["Mo 2.60, Mo 2.61, Mo 2.90", "Mo 2.57, Mo 2.62, Mo 2.88", "Mo 2.56, Mo 2.62, Mo 2.89", "Mo 2.58, Mo 2.59, Mo 2.89"], "heights_over_the_clean_slab's_highest_atom_but_H_ang": [2.01, 2.02, 2.03, 2.0], "largest_move_of_a_slab_atom_but_H_ang": 0.15, "bader_charge_e": -0.48, "atoms'_Hirshfeld_moments_muB": [0.0, 0.0, 0.0, 0.0], "moment_of_the_cell_muB": 0.0, "work_function_eV": 4.47, "binding_within_the_cluster_lifted_off_and_frozen_eV": 0.58, "binding_of_that_frozen_cluster_to_the_slab_eV": 7.87, "distance_to_its_periodic_image_ang": 9.1, "atoms_from_its_middle_ang": ["Zn 0.22 -0.66 0.00", "Zn -2.40 -0.69 0.01", "Zn -0.66 1.88 0.01", "Zn 2.84 -0.53 -0.02"], "nearest_slab_atoms_ang": ["Mo -1.64 0.68 -2.03", "Mo 1.93 -1.95 -1.97", "Mo 3.87 0.72 -2.03", "Mo -0.79 -1.98 -2.00", "Mo 1.16 0.80 -1.96", "Mo 0.19 3.32 -2.01", "Mo -3.51 -1.92 -2.02", "Mo 4.67 -1.86 -1.95", "Mo -2.52 3.26 -1.96", "Mo -4.35 0.66 -1.96"]}, "heaped": {"shape": "three-dimensional", "raised_atoms": 1, "distances_between_neighbours_ang": [2.51, 2.53, 2.53, 2.76, 2.76, 3.15], "each_atom's_nearest_in_the_slab_ang": ["Mo 2.62, Mo 2.63, Mo 2.86", "Mo 2.62, Mo 2.62, Mo 2.83", "Mo 2.62, Mo 2.63, Mo 2.86", "Mo 4.06"], "heights_over_the_clean_slab's_highest_atom_but_H_ang": [2.05, 2.08, 2.05, 3.94], "largest_move_of_a_slab_atom_but_H_ang": 0.08, "bader_charge_e": -0.37, "atoms'_Hirshfeld_moments_muB": [0.0, 0.0, 0.0, 0.0], "moment_of_the_cell_muB": 0.0, "work_function_eV": 4.47, "binding_within_the_cluster_lifted_off_and_frozen_eV": 1.23, "binding_of_that_frozen_cluster_to_the_slab_eV": 6.04, "distance_to_its_periodic_image_ang": 9.4, "atoms_from_its_middle_ang": ["Zn 0.33 1.70 -0.48", "Zn 1.27 -0.90 -0.45", "Zn -1.49 -0.87 -0.48", "Zn -0.10 0.07 1.41"], "nearest_slab_atoms_ang": ["Mo 2.03 0.57 -2.48", "Mo 0.14 -2.10 -2.48", "Mo -0.75 0.53 -2.57", "Mo 1.09 3.14 -2.53", "Mo -2.59 -2.08 -2.53", "Mo 2.90 -2.05 -2.46", "Mo -1.62 3.09 -2.47", "Mo -3.45 0.50 -2.47"]}}, "lone_adatom": {"binding_against_the_free_atom_eV": {"r²SCAN+rVV10": 1.91, "RPBE": 1.13, "PBEsol": 1.82}, "in_r²SCAN+rVV10": {"each_atom's_nearest_in_the_slab_ang": ["Mo 2.58, Mo 2.58, Mo 2.93, Mo 2.96"], "heights_over_the_clean_slab's_highest_atom_but_H_ang": [1.99], "largest_move_of_a_slab_atom_but_H_ang": 0.05, "bader_charge_e": -0.1, "atoms'_Hirshfeld_moments_muB": [0.0], "moment_of_the_cell_muB": 0.0, "work_function_eV": 4.63}}, "free_atom's_unpaired_electrons": {"r²SCAN+rVV10": 0.0, "RPBE": 0.0, "PBEsol": 0.0}, "bulk_metal_cohesive_energy_eV": {"r²SCAN+rVV10": 1.69, "RPBE": 0.74, "PBEsol": 1.58}, "clean_slab_in_r²SCAN+rVV10": {"work_function_eV": 4.75}, "other_runs": "Those of the lone adatom, the clean slab and the other references are in this pair's record of two atoms, and each smaller cluster's in its own.", "run_times": ["search for a cluster's structures on the learned potential PET-MAD-S v1.6.0 (100 atoms): 378 s on 8 vCPUs (Intel Xeon).", "search for a cluster's structures on the learned potential PET-OMat-S v1.0.0 (100 atoms): 254 s on 8 vCPUs (Intel Xeon).", "r²SCAN+rVV10 points of a first look at a cluster (first steps chosen on PET-MAD-S v1.6.0, corrected to them), in the DFT code, 6 runs (100 atoms): 18 to 22 s each on one H100.", "r²SCAN+rVV10 points of a first look at a cluster (first steps chosen on PET-OMat-S v1.0.0, corrected to them), in the DFT code, 9 runs (100 atoms): 17 to 21 s each on one H100.", "r²SCAN+rVV10 points that relax a cluster (first steps chosen on PET-MAD-S v1.6.0, corrected to them), in the DFT code, 3 runs (100 atoms): 17 to 19 s each on one H100.", "r²SCAN+rVV10 points that relax a cluster (first steps chosen on PET-OMat-S v1.0.0, corrected to them), in the DFT code (100 atoms): 39 s on one H100.", "r²SCAN+rVV10 points that relax a cluster, with the search for lower states (first steps chosen on PET-OMat-S v1.0.0, corrected to them), in the DFT code, 2 runs (100 atoms): 50 to 52 s each on one H100.", "r²SCAN+rVV10 points that relax a cluster, with the search for lower states (first steps chosen on PET-MAD-S v1.6.0, corrected to them), in the DFT code (100 atoms): 59 s on one H100.", "RPBE points that relax a cluster, with the search for lower states (first steps chosen on PET-OMat-S v1.0.0, corrected to them), in the DFT code (100 atoms): 36 s on one H100.", "PBEsol points that relax a cluster, with the search for lower states (first steps chosen on PET-OMat-S v1.0.0, corrected to them), in the DFT code (100 atoms): 30 s on one H100.", "r²SCAN+rVV10 single points of a cluster lifted off its slab, with the search for lower states, in the DFT code, 2 runs (4 atoms): 9 to 10 s each on one H100.", "RPBE points that relax a cluster, with the search for lower states (first steps chosen on PET-MAD-S v1.6.0, corrected to them), in the DFT code (100 atoms): 39 s on one H100.", "PBEsol points that relax a cluster, with the search for lower states (first steps chosen on PET-MAD-S v1.6.0, corrected to them), in the DFT code (100 atoms): 31 s on one H100."]}